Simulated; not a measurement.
{"formula": "RhCmO3", "space_group": "Pnma", "property": "magnetic ground state among collinear orders", "method": {"name": "r²SCAN", "program": "dft", "known_error": "On compounds of Ce, Yb and the actinides in our tests, it told rightly whether a magnet has a net moment or is an antiferromagnet in 29 of 41, and gave moments to 30 of 43 that have no magnetic order."}, "notes": ["The moments are spins alone, and a site's is that within a sphere whose radius is about 0.4 of its atom's shortest bond.", "The values with spin–orbit coupling rest on a further run, with no atom moved and the spins started along c. All the others leave it out.", "Nearly all the compounds of Cm from which the hull is built are copies of like elements' compounds, so a missing competing phase is likelier than usual.", "With spin–orbit coupling a gap in r²SCAN is usually too narrow, so it needn't be nearer the real one than the gap without."], "caution": "Some of these results are doubtful; see the notes after them.", "values": {"magnetic_order": "antiferromagnetic", "kind_of_order_is_decided_in_this_method": true, "net_moment_μB_per_formula_unit": 0.0, "site_moments_μB": {"Cm": [6.32, -6.32]}, "with_spin_orbit": {"sizes_of_spin_moments_μB": {"Cm": 6.14}}, "without_it_on_the_same_k_points": {"sizes_of_spin_moments_μB": {"Cm": 6.32}}, "list_of_orders": [{"order": "the ground state's order (spins opposed in all of the Cm–Cm pairs at 3.77 Å, all at 3.99 Å, all at 4.13 Å and none at 5.12 Å)", "energy_meV_per_magnetic_atom": -8.6}, {"order": "spins opposed in all of the Cm–Cm pairs at 3.77 Å, half at 3.99 Å, all at 4.13 Å and half at 5.12 Å", "energy_meV_per_magnetic_atom": -7.3}, {"order": "spins opposed in all of the Cm–Cm pairs at 3.77 Å, none at 3.99 Å, all at 4.13 Å and all at 5.12 Å", "energy_meV_per_magnetic_atom": -6.0}, {"order": "spins opposed in all of the Cm–Cm pairs at 3.77 Å, half at 3.99 Å, none at 4.13 Å and half at 5.12 Å", "energy_meV_per_magnetic_atom": -5.7}, {"order": "parallel spins", "energy_meV_per_magnetic_atom": 0}]}, "structure": {"cell": {"a": 5.817, "b": 7.754, "c": 5.344}, "sites": [["Rh", "4a", 0, 0, 0], ["Cm", "4c", 0.0767, 0.25, 0.475], ["O", "4c", 0.4627, 0.25, 0.615], ["O", "8d", 0.1946, 0.5544, 0.6834]], "relaxed_in": "r²SCAN", "starting_structure": "a guess, made by putting other elements into another crystal's structure, with its cell estimated from like compounds, by learned potentials and a fit to DFT's volumes"}, "ground_state": {"method": "r²SCAN", "program": "dft", "energy_above_hull_meV_per_atom": 0}, "notes_on_the_results": {"notes": ["By their coarse meshes of k-points, the list's energies can be several meV off.", "Spins are opposed in all of the Cm–Cm pairs at 3.77 Å and in all at 3.99 Å. The spins form alternating (011) layers, 2.0 to 2.4 Å apart. The pairs that O bridges at over 140° are Cm–O–Cm at 5.12 Å (155°), all parallel.", "This is the lowest state found from 14 collinear starts. The list's distances and energies, per Cm, are from rougher runs with fewer k-points, on the structure relaxed from parallel spins. With the full k-points, and relaxed only where that promised a gain, this state lies 8.6 meV per Cm below parallel spins. Relaxing this order promised next to no gain, so its structure is the one to which the parallel start relaxed. The list leaves out further states, from −5.4 up.", "At its size, the gap in r²SCAN is typically 20 to 40% too narrow, by our tests, and can be under half the real one."]}}